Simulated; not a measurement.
{"formula": "Mn3Ge", "space_group": "Pmmn", "property": "magnetic ground state among collinear orders", "method": {"name": "r²SCAN", "program": "dft", "known_error": "On metals of V to Ni other than oxides and halides in our tests, it told rightly whether a magnet has a net moment or is an antiferromagnet in 82 of 96, made strong magnets' net moments 14% too large on average, and gave moments to 13 of 22 that have no magnetic order. Its competing phases and elements may have used one too. Put on one zero, their energies agreed within 0.13 meV per atom in nine of ten, but about one magnetic run in fifty ended in another state."}, "notes": ["The moments are spins alone, and a site's is that within a sphere whose radius is about 0.4 of its atom's shortest bond.", "A label such as Mn1 counts that element's sites, in the structure's order.", "Moments that are too large can reverse the polarisation's sign, as they do in iron.", "In our tests r²SCAN made most magnetic metals' net moments too large, a few by over half. A weak moment can be several times too large, and even a large one may not be real.", "r²SCAN's large moments on Mn made several metals' volumes over 5% too large in our tests."], "caution": "Some of these results are doubtful; see the notes after them.", "structure": {"origin_choice": 2, "cell": {"a": 4.453, "b": 5.31, "c": 4.614}, "sites": [["Mn", "2a", 0.25, 0.25, 0.174], ["Mn", "4e", 0.25, 0.5011, 0.6777], ["Ge", "2b", 0.25, 0.75, 0.186]], "relaxed_in": "r²SCAN", "starting_structure": "a guess, made by putting other elements into a known structure and scaling its cell"}, "values": {"magnetic_order": "ferrimagnetic", "kind_of_order_is_decided_in_this_method": true, "net_moment_μB_per_formula_unit": 2.62, "magnetisation_T": 0.56, "site_moments_μB": {"Mn1": -3.69, "Mn2": 3.19, "Ge": -0.06}, "spin_polarisation_at_fermi_level_percent": -19, "list_of_orders": [{"order": "the ground state's order (spins opposed in none of the Mn2–Mn2 pairs at 2.64 Å, all of the Mn1–Mn2 pairs at 2.65 Å, all at 2.68 Å and none of the Mn2–Mn2 pairs at 3.72 Å)", "energy_meV_per_magnetic_atom": -156}, {"order": "spins opposed in all of the Mn2–Mn2 pairs at 2.64 Å, half of the Mn1–Mn2 pairs at 2.65 Å, half at 2.68 Å and none of the Mn2–Mn2 pairs at 3.72 Å", "energy_meV_per_magnetic_atom": -58}, {"order": "spins opposed in none of the Mn2–Mn2 pairs at 2.64 Å, none of the Mn1–Mn2 pairs at 2.65 Å, 2/3 at 2.68 Å and all of the Mn2–Mn2 pairs at 3.72 Å", "energy_meV_per_magnetic_atom": -38}, {"order": "parallel spins", "energy_meV_per_magnetic_atom": 0}]}, "measured": ["Measured on Mn3Ge (D0_22, I4/mmm): saturation magnetisation 0.09 T (298 K).", "Measured on Mn3Ge (D0_22, I4/mmm): saturation moment per atom 0.23 μB (298 K, composition Mn3.4Ge)."], "ground_state": {"method": "r²SCAN", "program": "dft", "energy_above_hull_meV_per_atom": 24}, "notes_on_the_results": {"notes": ["By their coarse meshes of k-points, the list's energies can be several meV off.", "The polarisation is averaged over about 0.1 eV, and is negative since it favours the minority spin.", "Another structure of this formula, one from our own calculations in space group I4/mmm, lies 17 meV per atom below the crystal.", "Spins are opposed in all of the Mn1–Mn2 pairs at 2.65 Å and in none of the Mn2–Mn2 pairs at 2.67 Å.", "This is the lowest state found from 35 collinear starts. The list's distances and energies, per Mn, are from rougher runs with fewer k-points, on one structure close to the final one. With the two compared states relaxed and with the full k-points, this state lies 92 meV per Mn below parallel spins. The list leaves out further states, from +4.2 up."]}}